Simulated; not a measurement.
{"formula": "Mg2Pd5Sb2", "space_group": "P4/mmm", "property": "Bader charges", "method": {"name": "r²SCAN, with Bader's analysis of the density", "program": "our DFT code", "known_error": "In our tests on over 100 crystals, our DFT code's and VASP's mean charges of an element differed by 0.01 e in the median, and by about 0.3 e at most, in perchlorates, where our DFT code's match a calculation with all the electrons."}, "notes": ["Sites are numbered by element in the order of the structure's list, and are given only where an element's atoms differ by 0.05 e or more.", "A Bader charge is not an oxidation state: in a salt it's usually smaller, and in an alloy it also counts how the atoms share the space.", "Our own script averages the atoms' charges, and gives any maximum of the density on a bond between two like atoms of a non-metal or metalloid to those atoms.", "Electrons between the atoms, as in an electride, count as an atom's unless the density has a maximum there.", "The values leave out spin–orbit coupling."], "values": {"mean_charges_e": {"Mg": 1.59, "Pd": -0.53, "Sb": -0.26}, "charges_of_unlike_sites_e": {"Pd1": -0.45, "Pd2": -0.55}, "mean_basin_volumes_Å3": {"Mg": 7.0, "Pd": 19.7, "Sb": 27.5}}, "structure": {"cell": {"a": 4.228, "c": 9.377}, "sites": [["Mg", "1a", 0, 0, 0], ["Mg", "1b", 0, 0, 0.5], ["Pd", "1c", 0.5, 0.5, 0], ["Pd", "4i", 0, 0.5, 0.1923], ["Sb", "2h", 0.5, 0.5, 0.3522]], "relaxed_in": "r²SCAN", "starting_structure": "a guess, made by putting other elements into a known structure and scaling its cell"}, "ground_state": {"method": "r²SCAN", "program": "our DFT code", "energy_above_hull_meV_per_atom": 228, "magnetic_order": "none"}, "run_times": {"this_property": ["Our DFT code, r²SCAN single point with Bader charges (9 atoms, 576 k-points): 20 s on 4 vCPUs (AMD EPYC)."]}}